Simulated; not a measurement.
{"material": "P4/nmm SnO(001) on P4/nmm BiOF(001)", "family": "junctions of semiconductors and insulators", "design": {"substrate": "BiOF", "film": "SnO", "fit": 1}, "method": "One abrupt interface between two stoichiometric slabs in vacuum, at 0 K, with the film strained to the substrate. Indices are on the axes of each space group's standard setting. Each crystal was relaxed beforehand in r²SCAN+rVV10 in VASP. The learned potential PET-MAD ranked its faces and endings, and with D3 chose the arrangement, and but for magnetic metals and some other magnets set the film's thinning and inner displacements and each slab's far face, which DFT holds as they are. r²SCAN+rVV10 in our DFT code (PAW, 480 eV, dipole correction) relaxed up to 6 Å on each side of the interface, and the same atoms of each slab alone, for up to three pairs of endings. The values are those of the pair with the highest work of separation less the cost of its two cuts, which is the potential's less what the bare slabs gain in DFT. Band edges are those of the unstrained bulk crystals in HSE06, plus any spin–orbit shift, lined up by the atoms' potentials in each slab's middle, and followed to the interface along any field there. The spin–orbit shifts of BiOF and SnO are HSE06's own, on that build. They're how far the whole zone's edges move, against the mean potential, when the coupling is turned on.", "check_against_measurements": {"summary": "The valence offsets were compared with published measurements on 103 pairs, whatever face was measured, and the conduction offsets on 40, many of them derived from measured gaps. They were 0.91 and 0.93 eV off (root mean square). Half of the valence offsets were within 0.38 eV, but 19 missed by over 1 eV, and the worst by 3.9 eV. Sorted afterwards, those with a face that is said to be made neutral by a partly filled plane, or with a warning of a field, did no better than predicting no change, and those with a gap of over 6 eV were about 1.2 eV off. The work and the dipole are unchecked. About a fifth of the library was added after this comparison: most of its magnets, ordered alloys and semimetals, every crystal of over 24 atoms, and those with Pr, Nd or a noble gas.", "properties": {"valence offset": {"bar": "missed, with a mean error in a change of 0.92 eV, against a bar of 0.35 and 1.76 for predicting no change", "least_change_taken_as_resolved": "0.95 eV"}, "conduction offset": {"bar": "missed, with a mean error in a change of 0.70 eV, against a bar of 0.35 and 1.42 for predicting no change", "least_change_taken_as_resolved": "0.95 eV"}}}, "warnings": ["Nothing tests how far the two crystals would react in time, or whether this interface could be grown. Other faces, endings or oxygen contents can give very different values."], "caution": "Some of these results are doubtful; see the notes after them.", "substrate": {"formula": "BiOF", "space_group": "P4/nmm", "lattice_lengths_A": [3.729, 3.729, 6.179], "face": "(001)", "cells_in_the_ending": 1, "outer_planes_before_relaxing": "F, Bi at 0.8 Å, O₂ at 2.1 Å", "on_the_relaxed_bare_face": "each element's outermost atom lies at a depth of 0.0 Å for F, 0.8 Å for Bi and 2.1 Å for O", "hse06_gap_eV": 4.09, "r2scan_rvv10_gap_without_spin_orbit_coupling_eV": 3.78, "spin_orbit_coupling_included": true, "bare_ionisation_energy_eV": 7.5, "bare_electron_affinity_eV": 3.41}, "film": {"formula": "SnO", "space_group": "P4/nmm", "lattice_lengths_A": [3.797, 3.797, 4.771], "face": "(001)", "cells_in_the_ending": 1, "outer_planes_before_relaxing": "Sn, O₂ at 1.2 Å, Sn at 2.3 Å", "on_the_relaxed_bare_face": "each element's outermost atom lies at a depth of 0.0 Å for Sn and 1.2 Å for O", "note": "The lattice lengths are the unstrained crystal's, and the bare levels the strained film's.", "hse06_gap_eV": 0.24, "r2scan_rvv10_gap_without_spin_orbit_coupling_eV": -0.01, "spin_orbit_coupling_included": true, "bare_ionisation_energy_eV": 4.38, "bare_electron_affinity_eV": 4.14}, "fit": "1 cell of SnO(001) on 1 of BiOF(001), with [010] along [100], in 13.9 Å² and 38 atoms; the film is strained by −1.8% and −1.8% in the plane and +1.5% along its normal", "values": {"valence_offset_eV": 2.86, "conduction_offset_eV": -0.99, "work_of_separation_J_per_m2": 0.36, "shortest_distance_across_A": 3.76, "interface_dipole_eV": -0.26, "alignment": "straddling (type I), with the lower conduction edge in SnO and the higher valence edge in SnO"}, "standard_errors": {}, "definitions": {"valence_offset_eV": "The film's valence edge less the substrate's.", "conduction_offset_eV": "The film's conduction edge less the substrate's.", "work_of_separation_J_per_m2": "The energy to part the interface into two relaxed slabs, with the film still strained.", "shortest_distance_across_A": "The shortest distance between an atom of the substrate and one of the film.", "interface_dipole_eV": "How far joining raises the film's levels against the substrate's, from where a common vacuum level puts them."}, "search": ["the learned potential PET-MAD, with D3's dispersion, relaxed 32 placings, and has a work of separation of 0.34 J/m² for this one", "BiOF ends, before relaxing and in one cell of its face, in F, Bi at 0.8 Å, O₂ at 2.1 Å", "SnO ends, before relaxing and in one cell of its face, in Sn, O₂ at 1.2 Å, Sn at 2.3 Å"], "other_endings": [], "bonding": "shortest distance across 3.76 Å (Sn–Bi, the film's atom first); contacts within 1.17 times their covalent radii and 0.7 Å of both atoms' shortest: none", "structure": {"cell_A": [[3.729, 0.0, 0.0], [0.0, 3.729, 0.0], [0.0, 0.0, 56.0]], "symbols": "F Bi O O Bi F F Bi O O Bi F F Bi O O Bi F Sn O O Sn Sn O O Sn Sn O O Sn Sn O O Sn Sn O O Sn", "substrate_atoms": 18, "positions_from_the_learned_potential_A": [[2.0, 0.17, 7.19], [3.63, 1.75, 8.01], [3.71, 3.71, 9.32], [1.84, 1.85, 9.32], [1.82, 3.67, 10.61], [0.05, 1.94, 11.48], [1.86, 0.0, 13.36], [0.0, 1.86, 14.21], [0.0, 0.0, 15.51], [1.86, 1.86, 15.51], [1.86, 0.0, 16.8], [0.0, 1.86, 17.65], [1.91, 0.09, 19.55], [3.69, 1.79, 20.4], [3.72, 3.7, 21.7], [1.85, 1.84, 21.7], [1.79, 3.62, 23.0], [0.13, 2.03, 23.86], [0.14, 1.99, 48.81], [2.01, 2.0, 47.63], [0.14, 0.13, 47.62], [2.01, 0.13, 46.45], [0.15, 1.99, 43.86], [2.01, 1.99, 42.68], [0.15, 0.13, 42.68], [2.01, 0.13, 41.51], [0.15, 1.99, 39.02], [2.01, 1.99, 37.84], [0.15, 0.13, 37.84], [2.01, 0.13, 36.67], [0.15, 1.99, 34.18], [2.01, 1.99, 33.0], [0.15, 0.13, 33.0], [2.01, 0.13, 31.83], [0.14, 1.99, 29.1], [2.0, 2.0, 27.93], [0.14, 0.13, 27.93], [2.01, 0.13, 26.75]], "relaxed_positions_A": [[2.0, 0.17, 7.19], [3.63, 1.75, 8.01], [3.71, 3.71, 9.32], [1.84, 1.85, 9.32], [1.82, 3.67, 10.61], [0.05, 1.94, 11.48], [1.86, 0.0, 13.36], [0.0, 1.86, 14.21], [0.0, 0.0, 15.51], [1.86, 1.86, 15.51], [1.86, 0.0, 16.8], [0.0, 1.86, 17.65], [1.9, 0.05, 19.55], [3.69, 1.81, 20.41], [3.72, 3.71, 21.7], [1.86, 1.84, 21.7], [1.8, 3.64, 23.0], [0.12, 2.0, 23.86], [0.14, 2.0, 48.62], [2.0, 2.01, 47.44], [0.14, 0.14, 47.43], [2.01, 0.14, 46.26], [0.15, 2.0, 43.67], [2.01, 2.0, 42.49], [0.15, 0.14, 42.49], [2.01, 0.14, 41.32], [0.15, 2.0, 38.83], [2.01, 2.0, 37.65], [0.15, 0.14, 37.65], [2.01, 0.14, 36.48], [0.15, 2.0, 33.99], [2.01, 2.0, 32.81], [0.15, 0.14, 32.81], [2.01, 0.14, 31.64], [0.15, 2.0, 29.1], [2.01, 2.0, 27.93], [0.15, 0.14, 27.92], [2.01, 0.14, 26.75]], "largest_force_eV_per_A": 0.016}, "notes_on_the_results": {"warnings": ["r²SCAN all but closes SnO's gap, so its edges are less sure.", "The comparison with measurements had no search of the whole zone, and took every spin–orbit shift from r²SCAN, so it doesn't test how the edges of BiOF and SnO are found here."]}, "run_times": ["structure search with the learned potential PET-MAD and D3 (38 atoms): 103 s on 16 vCPUs (Intel Xeon).", "r²SCAN+rVV10 potentials and edges of a bulk crystal in our DFT code, 2 runs (4 to 6 atoms): 4 to 7 s each on 16 vCPUs (AMD EPYC, Intel Xeon).", "HSE06 band edges of a bulk crystal in our DFT code, 2 runs (4 to 6 atoms): 6 to 8 s each on 16 vCPUs (AMD EPYC).", "r²SCAN+rVV10 relaxation of a slab in our DFT code, 3 runs (18 to 38 atoms): 9 to 36 s each on 16 vCPUs (AMD EPYC).", "r²SCAN+rVV10 single point of a slab in our DFT code, 3 runs (18 to 38 atoms): 6 to 23 s each on 16 vCPUs (AMD EPYC).", "HSE06 band edges of BiOF, at listed points and over the zone, in our DFT code (6 atoms): 12 s on 16 vCPUs (AMD EPYC).", "HSE06 band edges of BiOF over the zone, without and with spin–orbit coupling, each started from r²SCAN, in our DFT code (6 atoms): 38 s on 16 vCPUs (Intel Xeon).", "HSE06 band edges of SnO, at listed points and over the zone, in our DFT code (4 atoms): 9 s on 16 vCPUs (AMD EPYC).", "HSE06 band edges of SnO over the zone, without and with spin–orbit coupling, each started from r²SCAN, in our DFT code (4 atoms): 87 s on 16 vCPUs (Intel Xeon)."]}